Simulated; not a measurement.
{"formula": "Ti2Ta3Ge3", "space_group": "P6_3/mcm", "property": "orbital make-up of the electronic states", "method": {"name": "r²SCAN, with Löwdin's projections of the states", "program": "our DFT code", "known_error": "In our tests on 61 crystals, our DFT code and VASP agreed within 0.05 eV on a centre and 1 point on a share nine times in ten, but another choice of orbitals often changes a share by 10 to 60% of itself, and typically moves a centre by 0.1 eV, or by 0.3 for an early metal's d and 0.7 for a metal's p."}, "notes": ["Our DFT code projects the states on free atoms' orbitals, made orthogonal by Löwdin's method, and our own script averages over energy, so counts and shares are approximate.", "A shell's centre is the mean energy of the middle 80% of its filled states, over all its element's atoms, and its marks are the means around their 10% and 90% points. Its count includes its share of the bonds, so a formally empty shell has one too.", "Energies are from the Fermi level, and states are counted down to −17 eV. A shell may have gaps between its marks, so its centre is a mean and needn't be a level. Weight in a distant band can pull a mark far out, and the centre too.", "Densities of states are of both spins, and are converged to about 5%, except beside narrow peaks and in dips. Those at the Fermi level are averaged over about 0.1 eV, so beside a steep edge they take in its tail.", "The rest of the states lies in shells that aren't named, such as most elements' outer s, or in no orbital, as between the atoms. Most metals' empty p shells aren't projected on, so their neighbours' counts and shares take in part of that weight.", "These states are calculated without spin–orbit coupling, which would split Ta 5d."], "values": {"filled_shells": {"Ti 3d": {"electrons_per_atom": 3.0, "centre_eV": -1.85, "lower_mark_eV": -5.5, "upper_mark_eV": -0.3}, "Ta 5d": {"electrons_per_atom": 4.1, "centre_eV": -2.36, "lower_mark_eV": -5.9, "upper_mark_eV": -0.4}, "Ge 4s": {"electrons_per_atom": 1.3, "centre_eV": -9.6, "lower_mark_eV": -11.2, "upper_mark_eV": -5.5}, "Ge 4p": {"electrons_per_atom": 3.1, "centre_eV": -3.73, "lower_mark_eV": -6.5, "upper_mark_eV": -1.9}}, "states_at_the_fermi_level_per_eV_per_atom": 0.87, "mean_states_per_eV_per_atom_in_ranges_from_the_fermi_level": {"−1.5 to 0 eV": 0.61, "−0.3 to 0 eV": 0.7, "0 to 0.3 eV": 0.77, "0 to 1.5 eV": 0.55}, "shares_at_the_fermi_level_percent": {"Ta 5d": 57, "Ti 3d": 31, "Ge 4p": 5, "Ge 4s": 1, "the rest": 6}, "states_at_the_fermi_level_per_eV_per_atom_of_its_element": {"Ti 3d": 1.07, "Ta 5d": 1.33, "Ge 4s": 0.025, "Ge 4p": 0.12}}, "structure": {"cell": {"a": 7.575, "c": 5.173}, "sites": [["Ti", "4d", "1/3", "2/3", 0], ["Ta", "6g", 0.231, 0, 0.25], ["Ge", "6g", 0.5967, 0, 0.25]], "relaxed_in": "r²SCAN", "starting_structure": "a guess, made by putting other elements into another crystal's structure, and relaxing or resizing it with learned potentials"}, "ground_state": {"method": "r²SCAN", "program": "our DFT code", "energy_above_hull_meV_per_atom": 30, "magnetic_order": "none"}, "notes_on_the_results": {"notes": ["Within 1.5 eV of the Fermi level the density of states, per eV and atom and averaged over about 0.1 eV, is highest (0.97) at −0.35 eV. It stays above half of that from −0.97 to +0.47 eV. Within 1.5 eV of the Fermi level it is lowest (0.24) at +0.65 eV."]}, "run_times": {"this_property": ["Our DFT code, r²SCAN single point with density of states (16 atoms, 252 k-points, 1,300-point k-mesh for the density of states): 26 s on 16 vCPUs (AMD EPYC)."]}}